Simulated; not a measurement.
{"formula": "CaSn2O5", "space_group": "P-1", "property": "orbital make-up of the electronic states", "method": {"name": "r²SCAN, with Löwdin's projections of the states", "program": "our DFT code", "known_error": "In our tests on 61 crystals, our DFT code and VASP agreed within 0.05 eV on a centre and 1 point on a share nine times in ten, but another choice of orbitals often changes a share by 10 to 60% of itself, and typically moves a centre by 0.1 eV, or by 0.3 for an early metal's d and 0.7 for a metal's p."}, "notes": ["Our DFT code projects the states on free atoms' orbitals, made orthogonal by Löwdin's method, and our own script averages over energy, so counts and shares are approximate.", "A shell's centre is the mean energy of the middle 80% of its filled states, over all its element's atoms, and its marks are the means around their 10% and 90% points. Its count includes its share of the bonds, so a formally empty shell has one too.", "What a shell has below the lowest energy that is counted, as in the 2s bands of N, O and F, is left out, so its count can be short.", "Energies are from the valence-band top, and states are counted down to −12 eV, or −17 for Sn 5s. A shell may have gaps between its marks, so its centre is a mean and needn't be a level. Weight in a distant band can pull a mark far out, and the centre too.", "The shares of the highest filled and the lowest empty state are means over any states that are degenerate with them. Those within 0.3 eV can differ, since a flatter band nearby can outweigh that state.", "The empty d shell of Ca is projected on for the shares, and not for the counts.", "The d shell of Ca is wide enough to take in part of the neighbours' states, so its weight in the filled states can be too high.", "These states are calculated without spin–orbit coupling, which would split Sn 5p.", "The remaining notes are on the crystal's structure and ground state.", "The gap of an oxide of Zn, Cd, In or tetravalent Sn in r²SCAN is often half the real one."], "caution": "Some of these results are doubtful; see the notes after them.", "values": {"filled_shells": {"Sn 5s": {"electrons_per_atom": 0.7, "centre_eV": -6.09, "lower_mark_eV": -9.6, "upper_mark_eV": -4.2}, "Sn 5p": {"electrons_per_atom": 0.9, "centre_eV": -3.32, "lower_mark_eV": -4.8, "upper_mark_eV": -1.8}, "O 2p": {"electrons_per_atom": 5.1, "centre_eV": -1.77, "lower_mark_eV": -4.7, "upper_mark_eV": -0.4}}, "shares_within_0.3_eV_of_the_valence_band_top_percent": {"O 2p": 97, "Ca 3d": 1, "the rest": 2}, "shares_within_0.3_eV_of_the_conduction_band_bottom_percent": {"Sn 5s": 37, "O 2p": 20, "Sn 5p": 2, "the rest": 40}, "shares_of_the_highest_filled_state_percent": {"O 2p": 98, "the rest": 1}, "shares_of_the_lowest_empty_state_percent": {"Sn 5s": 37, "O 2p": 17, "Sn 5p": 2, "the rest": 44}}, "structure": {"cell": {"a": 5.417, "b": 6.108, "c": 7.461, "alpha": 108.29, "beta": 92.13, "gamma": 114.24}, "sites": [["Ca", "2i", 0.3464, 0.7024, 0.2499], ["Sn", "1a", 0, 0, 0], ["Sn", "1b", 0, 0, 0.5], ["Sn", "2i", 0.3706, 0.7363, 0.7628], ["O", "2i", 0.0256, 0.669, 0.871], ["O", "2i", 0.2032, 0.0309, 0.2626], ["O", "2i", 0.263, 0.8581, 0.5656], ["O", "2i", 0.3036, 0.371, 0.6477], ["O", "2i", 0.407, 0.1786, 0.9767]], "relaxed_in": "r²SCAN", "starting_structure": "a guess, made by putting other elements into another crystal's structure, and relaxing or resizing it with learned potentials"}, "ground_state": {"method": "r²SCAN", "program": "our DFT code", "energy_above_hull_meV_per_atom": 68, "magnetic_order": "none"}, "notes_on_the_results": {"notes": ["The rest of the states lies in shells that aren't named, such as most elements' outer s, or in no orbital, as between the atoms. At the conduction-band bottom it is so large that the named shells are a poor description. Most metals' empty p shells aren't projected on, so their neighbours' counts and shares take in part of that weight.", "The remaining notes are on the crystal's structure and ground state.", "Learned potentials relaxed some other structures of this formula and put them higher, and DFT didn't calculate them, so one may still be lower."]}, "run_times": {"this_property": ["Our DFT code, r²SCAN single point with density of states, 2 runs (16 atoms, 100 k-points, 1,056-point k-mesh for the density of states): 40 to 48 s each on 16 vCPUs (AMD EPYC).", "Of these, the runs added for the analysis of the shells (methods run: r²SCAN) used 11 vCPU-minutes.", "Of these, the runs added for the analysis of the band edges (methods run: r²SCAN) used 13 vCPU-minutes.", "A calculation may also rest on runs that weren't added for it."]}}